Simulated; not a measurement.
{"property": "nucleation of a metal on a surface: a small cluster, flat against heaped", "metal": "Pt", "atoms": 2, "substrate": "Al(111)", "series": ["Pt clusters on Al(111), by the number of atoms", "Clusters of 2 atoms on Al(111), by the metal", "Clusters of 2 Pt atoms, by the substrate"], "slab": "The slab was cut from the bulk crystal, and its lowest 32 atoms are held. Its cell has 64 atoms.", "method": "Plane-wave PAW DFT, with a dipole correction, a 3×3 k-mesh and 0.15 eV of Gaussian smearing, from which the energies are extrapolated to none. r²SCAN+rVV10 (cutoff 570 eV) chose the structures. RPBE (420 eV) and PBEsol (420 eV) relaxed those again wherever they give a value, with no wider search. Each of these has its own lattice constant. In the DFT code each final energy had a search for lower electronic states with collinear spins, which doesn't try every magnetic order. There is no spin–orbit, zero-point or thermal term, and no vibrations were calculated. The free atom is in each method's lowest state, which needn't be the real atom's.", "search": "The learned potentials PET-MAD-S v1.6.0 and PET-OMat-S v1.0.0 (with D3) relaxed 200 random, grown and altered starts, and any that split or came within 4.3 Å of its periodic image was dropped. r²SCAN+rVV10 at 450 eV on a 2×2 k-mesh shifted off Γ began to relax 10 of their low structures, and went on with 7, of which 3 had the full settings. A potential also chose some of the relaxations' steps, but every structure here ends on DFT's own forces (at most 0.06 eV/Å, or 0.08 in the other relaxed methods).", "definitions": "A cluster is heaped if an atom sits on top of others, or stands over 1.2 Å above one and clearly further from the slab, so an upright one counts. Any other is called flat, and can be tilted, puckered or even three-dimensional. Either may be a saddle. One under which a bond of the slab has parted counts apart, as reacted. Reactions, alloying and defects weren't searched for. But for their difference, the energies are of the lower of flat and heaped, and a positive binding is a gain.", "known_errors": "This method missed our own marks against measurements. In r²SCAN+rVV10, dimers' binding on metals had a median error of 47% (0.09 eV; always guessing the measured median gives 34%), too strong in 6 of 14, with the right sign in 10 of 11 changes over 0.1 eV. Lone atoms' binding, nearly all on metals, had a median error of 26% (0.53 eV; always guessing the measured median gives 15%), too strong in 21 of 26, with the right sign in 48 of 62 changes over 0.1 eV. Whether the flat cluster of six is the lower gave the observed wetting in 50 of 59 pairs, and wrongly said 'wets' in 9 and 'does not wet' in 0, while guessing that metals alone are wetted gets 50. No nitride, silica or passivated face was among these. A search of twice the effort from another seed, on 25 random pairs of this sort, ended over 0.1 eV lower for 8 of 129 structures and as much higher for 1 (by at most 1.2 eV, or 11% of that one's binding against free atoms). It found 6 forms that the first hadn't, and missed 3. With a denser mesh (and a metal one layer thicker) or a wider sheet, the binding per atom of 12 clusters of four against free atoms moved by at most 0.09 eV (2%). Heaped less flat moved by at most 0.11 eV (10% of its mean size), but for one case whose new search missed the lowest heap, by 2.0 eV.", "doubts": ["Some of these results are doubtful; see the notes after them."], "energies_eV": {"heaped less flat, for the whole cluster (positive if flat is lower)": {"r²SCAN+rVV10": 3.85, "RPBE": 3.32, "PBEsol": 3.9}, "binding per atom, against lone adatoms": {"r²SCAN+rVV10": 0.06, "RPBE": 0.0, "PBEsol": 0.11}, "binding of the last atom, against a lone adatom": {"r²SCAN+rVV10": 0.12, "RPBE": 0.01, "PBEsol": 0.23}, "energy per atom over the bulk metal": {"r²SCAN+rVV10": -0.37, "RPBE": -0.81, "PBEsol": -0.43}, "binding per atom, against free atoms": {"r²SCAN+rVV10": 6.48, "RPBE": 5.64, "PBEsol": 6.84}}, "agreement_on_the_sign": {"heaped less flat, for the whole cluster (positive if flat is lower)": "all 3 methods agree", "binding per atom, against lone adatoms": "too close to tell, as a value is within 0.04 eV of zero"}, "structures_in_r²SCAN+rVV10": {"surface_cell_ang": [[11.28, 0.0], [5.64, 9.77]], "flat": {"shape": "a line", "raised_atoms": 0, "distances_between_neighbours_ang": [2.85], "each_atom's_nearest_in_the_slab_ang": ["Al 2.32, Al 2.34, Al 2.55", "Al 2.32, Al 2.34, Al 2.51"], "heights_over_the_clean_slab's_highest_atom_but_H_ang": [1.49, 1.52], "largest_move_of_a_slab_atom_but_H_ang": 0.43, "atoms'_Hirshfeld_moments_muB": [0.0, 0.0], "moment_of_the_cell_muB": 0.0, "work_function_eV": 4.38, "binding_within_the_cluster_lifted_off_and_frozen_eV": 2.2, "binding_of_that_frozen_cluster_to_the_slab_eV": 10.76, "distance_to_its_periodic_image_ang": 8.4, "atoms_from_its_middle_ang": ["Pt -0.72 -1.23 -0.02", "Pt 0.72 1.23 0.02"], "nearest_slab_atoms_ang": ["Al -1.04 1.02 -1.48", "Al 1.07 -1.08 -1.48", "Al -2.44 -1.33 -1.60", "Al 2.46 1.27 -1.55", "Al 0.69 3.44 -1.18", "Al -0.66 -3.47 -1.23"]}, "heaped": {"shape": "a line", "raised_atoms": 1, "distances_between_neighbours_ang": [2.37], "each_atom's_nearest_in_the_slab_ang": ["Al 4.18", "Al 2.35, Al 2.36, Al 2.36"], "heights_over_the_clean_slab's_highest_atom_but_H_ang": [3.87, 1.52], "largest_move_of_a_slab_atom_but_H_ang": 0.17, "atoms'_Hirshfeld_moments_muB": [0.0, 0.0], "moment_of_the_cell_muB": 0.0, "work_function_eV": 4.91, "binding_within_the_cluster_lifted_off_and_frozen_eV": 3.64, "binding_of_that_frozen_cluster_to_the_slab_eV": 5.46, "distance_to_its_periodic_image_ang": 11.3, "atoms_from_its_middle_ang": ["Pt 0.14 0.02 1.18", "Pt -0.14 -0.02 -1.18"], "nearest_slab_atoms_ang": ["Al 1.39 0.88 -2.72", "Al -0.17 -1.81 -2.71", "Al -1.71 0.87 -2.70"]}}, "lone_adatom": {"binding_against_the_free_atom_eV": {"r²SCAN+rVV10": 6.42, "RPBE": 5.63, "PBEsol": 6.73}, "in_r²SCAN+rVV10": {"each_atom's_nearest_in_the_slab_ang": ["Al 2.36, Al 2.36, Al 2.36"], "heights_over_the_clean_slab's_highest_atom_but_H_ang": [1.62], "largest_move_of_a_slab_atom_but_H_ang": 0.15, "atoms'_Hirshfeld_moments_muB": [0.0], "moment_of_the_cell_muB": 0.0, "work_function_eV": 4.19}}, "free_atom's_unpaired_electrons": {"r²SCAN+rVV10": 2.0, "RPBE": 2.0, "PBEsol": 2.0}, "bulk_metal_cohesive_energy_eV": {"r²SCAN+rVV10": 6.11, "RPBE": 4.83, "PBEsol": 6.41}, "clean_slab_in_r²SCAN+rVV10": {"work_function_eV": 4.14}, "notes_on_the_results": {"doubts": ["The program questioned the state or energy of the free atom in PBEsol (fractionally_occupied_shell)."]}, "run_times": ["search for a cluster's structures on the learned potential PET-MAD-S v1.6.0, 2 runs (65 to 66 atoms): 114 to 370 s each on 8 vCPUs (AMD EPYC, Intel Xeon).", "search for a cluster's structures on the learned potential PET-OMat-S v1.0.0, 2 runs (65 to 66 atoms): 64 to 157 s each on 8 vCPUs (Intel Xeon).", "r²SCAN+rVV10 points of a first look at a cluster (first steps chosen on PET-MAD-S v1.6.0, corrected to them), in the DFT code, 8 runs (65 to 66 atoms): 46 to 145 s each on 8 vCPUs (AMD EPYC, AMD EPYC 9755, Intel Xeon).", "r²SCAN+rVV10 points of a first look at a cluster (first steps chosen on PET-OMat-S v1.0.0, corrected to them), in the DFT code, 8 runs (65 to 66 atoms): 43 to 89 s each on 8 vCPUs (AMD EPYC, AMD EPYC 9755, Intel Xeon).", "r²SCAN+rVV10 points that relax a cluster (first steps chosen on PET-MAD-S v1.6.0, corrected to them), in the DFT code (66 atoms): 287 s on 8 vCPUs (AMD EPYC 9755).", "r²SCAN+rVV10 points that relax a cluster, with the search for lower states (first steps chosen on PET-OMat-S v1.0.0, corrected to them), in the DFT code, 3 runs (65 to 66 atoms): 192 to 523 s each on 16 vCPUs (AMD EPYC, Intel Xeon).", "r²SCAN+rVV10 points that relax a cluster, with the search for lower states (first steps chosen on PET-MAD-S v1.6.0, corrected to them), in the DFT code, 2 runs (65 to 66 atoms): 182 to 533 s each on 16 vCPUs (AMD EPYC, Intel Xeon 6975P-C).", "RPBE points that relax a cluster, with the search for lower states (first steps chosen on PET-OMat-S v1.0.0, corrected to them), in the DFT code, 2 runs (65 to 66 atoms): 59 to 129 s each on 16 vCPUs (AMD EPYC, Intel Xeon).", "PBEsol points that relax a cluster, with the search for lower states (first steps chosen on PET-OMat-S v1.0.0, corrected to them), in the DFT code, 2 runs (65 to 66 atoms): 119 to 212 s each on 16 vCPUs (AMD EPYC 9755, Intel Xeon).", "r²SCAN+rVV10 single points of a cluster lifted off its slab, with the search for lower states, in the DFT code, 2 runs (2 atoms): 93 to 272 s each on 8 vCPUs (AMD EPYC 9755, Intel Xeon).", "RPBE points that relax a cluster, with the search for lower states (first steps chosen on PET-MAD-S v1.6.0, corrected to them), in the DFT code (66 atoms): 139 s on 16 vCPUs (AMD EPYC 9755).", "PBEsol points that relax a cluster, with the search for lower states (first steps chosen on PET-MAD-S v1.6.0, corrected to them), in the DFT code (66 atoms): 181 s on 16 vCPUs (Intel Xeon).", "r²SCAN+rVV10 relaxation of a bulk metal in the DFT code, 2 runs (1 atoms): 7 to 10 s each on 8 vCPUs (AMD EPYC).", "r²SCAN+rVV10 relaxation of a clean slab (64 atoms): 83 s on 16 vCPUs (AMD EPYC).", "test of whether clusters break a slab's bonds, on the learned potential PET-MAD-S v1.6.0 (68 atoms): 103 s on 4 vCPUs (Intel Xeon).", "test of whether clusters break a slab's bonds, on the learned potential PET-OMat-S v1.0.0 (68 atoms): 108 s on 4 vCPUs (Intel Xeon).", "RPBE relaxation of a bulk metal in the DFT code, 2 runs (1 atoms): 6 to 8 s each on 8 vCPUs (AMD EPYC).", "RPBE relaxation of a clean slab, 2 runs (64 atoms): 8 to 51 s each on 16 vCPUs (AMD EPYC).", "PBEsol relaxation of a bulk metal in the DFT code, 2 runs (1 atoms): 5 to 7 s each on 8 vCPUs (AMD EPYC).", "PBEsol relaxation of a clean slab, 2 runs (64 atoms): 7 to 42 s each on 16 vCPUs (AMD EPYC).", "r²SCAN+rVV10 single point of a clean slab, with the search for lower states, in the DFT code (64 atoms): 196 s on 16 vCPUs (Intel Xeon).", "r²SCAN+rVV10 states of a free atom in the DFT code (1 atoms): 323 s on 8 vCPUs (AMD EPYC).", "RPBE single point of a clean slab, with the search for lower states, in the DFT code (64 atoms): 65 s on 16 vCPUs (AMD EPYC).", "RPBE states of a free atom in the DFT code (1 atoms): 24 s on 8 vCPUs (AMD EPYC).", "PBEsol single point of a clean slab, with the search for lower states, in the DFT code (64 atoms): 65 s on 16 vCPUs (AMD EPYC).", "PBEsol states of a free atom in the DFT code (1 atoms): 16 s on 8 vCPUs (AMD EPYC)."]}